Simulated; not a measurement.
{"material": "amorphous Si₈₈Mg₆Sr₆ oxide", "family": "silicate, aluminate and oxynitride glasses", "design": {"Al": 0, "Mg": 6, "Sr": 6, "La": 0, "Y": 0, "Sc": 0, "Ta": 0, "Ti": 0, "nitrogen": 0}, "nominal_atomic_percent": {"Si": 30.56, "Mg": 2.08, "Sr": 2.08, "O": 65.28}, "method": "One small cell of this glass, which a learned potential quenched from the melt. r²SCAN in the DFT code relaxed the atoms without spin, in a cell whose volume the potential had set, and HSE06 was run on the result. A gap lies between a cell's highest filled and lowest empty levels at Γ, so tail and defect states count. The formation energy is from the elements' crystals and O₂ and N₂ molecules, with no correction. The quench is many orders of magnitude faster than any real melt's, and the glass has no hydrogen or pores, so a deposited film may be denser or lighter. This composition may crystallise or unmix when it is really melted.", "check_against_measurements": "None of these values has been checked against measurements.", "atoms_in_the_cell": {"Mg": 2, "O": 53, "Si": 25, "Sr": 1}, "shows_crystalline_order": false, "formation_energy_ev_per_atom": -2.911, "r2scan_gap_ev": 4.499, "hse06_gap_ev": 5.559, "relaxation": {"converged": true, "steps": 22, "energy_change_ev": -0.183, "largest_force_left_ev_per_angstrom": 0.053}, "structure_from_the_learned_potential": {"cubic_cell_side_angstrom": 10.64, "positions_angstrom": {"Mg": [[9.84, 3.181, 4.179], [4.4, 10.403, 8.022]], "O": [[2.84, 9.941, 6.994], [9.425, 8.84, 1.189], [2.323, 9.641, 0.013], [8.866, 7.444, 9.724], [7.017, 2.89, 4.098], [2.42, 7.86, 8.734], [4.694, 3.839, 0.169], [5.626, 6.556, 5.914], [9.278, 0.423, 7.632], [7.34, 5.437, 9.109], [2.506, 8.375, 2.237], [5.361, 10.071, 9.628], [6.91, 8.058, 4.195], [8.634, 4.612, 3.262], [0.393, 4.061, 8.301], [6.167, 5.487, 3.563], [2.356, 3.462, 4.113], [0.383, 10.375, 5.69], [2.37, 3.189, 9.696], [8.563, 9.536, 5.575], [4.617, 9.849, 1.499], [5.891, 3.873, 7.567], [2.324, 6.128, 3.666], [5.911, 9.144, 6.385], [5.565, 1.479, 0.849], [0.342, 9.542, 8.864], [4.065, 7.648, 0.193], [8.929, 1.417, 5.146], [10.169, 4.066, 5.767], [9.548, 6.118, 1.26], [6.99, 2.941, 9.819], [0.365, 4.514, 2.915], [4.863, 7.354, 8.278], [8.522, 3.522, 7.758], [7.416, 7.578, 7.613], [4.451, 1.642, 7.956], [0.723, 1.482, 8.77], [2.503, 0.962, 4.918], [6.752, 3.72, 1.665], [9.459, 5.974, 7.572], [3.242, 5.563, 9.643], [6.613, 1.687, 6.406], [2.163, 8.804, 4.674], [0.69, 7.566, 10.616], [7.229, 10.151, 0.911], [9.388, 0.417, 10.284], [2.073, 2.784, 6.841], [10.06, 6.975, 3.678], [9.343, 0.486, 2.366], [2.578, 4.475, 1.503], [4.381, 2.837, 5.597], [6.678, 0.15, 4.369], [4.442, 7.546, 3.806]], "Si": [[2.804, 2.512, 5.398], [3.692, 7.068, 9.359], [8.307, 6.592, 8.499], [1.413, 8.685, 9.673], [3.426, 8.912, 0.991], [9.773, 7.468, 0.393], [7.058, 4.206, 3.143], [1.471, 2.863, 8.375], [2.07, 10.182, 5.667], [9.496, 0.141, 6.08], [2.005, 4.65, 3.033], [9.821, 5.702, 2.82], [9.825, 4.403, 7.261], [7.256, 1.56, 4.954], [5.992, 2.961, 0.455], [8.817, 10.411, 1.046], [5.276, 2.494, 6.936], [2.855, 7.676, 3.666], [5.717, 10.539, 0.458], [6.989, 9.383, 5.131], [5.797, 6.864, 4.331], [7.181, 3.921, 8.553], [3.171, 4.259, 10.601], [5.907, 7.623, 7.102], [10.25, 0.348, 8.938]], "Sr": [[10.484, 9.208, 3.432]]}}, "structure_relaxed_by_dft": {"cubic_cell_side_angstrom": 10.64, "positions_angstrom": {"Mg": [[9.729, 3.075, 4.076], [4.076, 10.591, 8.272]], "O": [[2.751, 10.013, 6.988], [9.616, 8.749, 1.187], [2.534, 9.594, 10.588], [9.132, 7.389, 9.639], [6.971, 2.906, 4.094], [2.572, 7.692, 8.791], [4.383, 3.197, 0.244], [5.927, 6.578, 6.024], [9.357, 0.339, 7.691], [7.315, 5.588, 9.006], [2.746, 8.431, 2.248], [5.355, 10.191, 9.611], [6.852, 8.16, 4.13], [8.581, 4.447, 3.029], [0.128, 3.944, 8.222], [6.237, 5.539, 3.66], [2.344, 3.564, 4.094], [0.322, 10.436, 5.635], [2.151, 3.41, 9.626], [8.516, 9.569, 5.568], [4.816, 9.877, 1.497], [5.7, 3.992, 7.618], [2.182, 6.237, 3.571], [5.905, 9.167, 6.37], [6.104, 1.379, 0.922], [0.508, 9.461, 8.895], [4.257, 7.647, 0.221], [8.819, 1.452, 5.252], [10.032, 3.998, 5.644], [9.646, 6.041, 1.18], [6.868, 3.166, 9.84], [0.327, 4.469, 2.888], [5.019, 7.362, 8.321], [8.293, 3.593, 7.626], [7.558, 7.826, 7.707], [4.265, 1.788, 8.015], [0.851, 1.413, 8.712], [2.434, 1.04, 4.911], [6.398, 3.871, 1.687], [9.39, 5.96, 7.388], [3.686, 5.447, 9.757], [6.455, 1.78, 6.467], [2.102, 8.867, 4.638], [0.884, 7.495, 0.036], [7.396, 9.864, 0.689], [9.588, 0.363, 10.339], [1.965, 2.881, 6.788], [9.786, 6.801, 3.715], [9.282, 0.344, 2.394], [2.558, 4.553, 1.487], [4.297, 2.919, 5.611], [6.605, 0.227, 4.408], [4.383, 7.446, 4.098]], "Si": [[2.732, 2.597, 5.376], [3.904, 6.997, 9.422], [8.39, 6.659, 8.434], [1.586, 8.588, 9.7], [3.634, 8.932, 0.985], [9.945, 7.395, 0.361], [6.97, 4.211, 3.119], [1.348, 2.91, 8.312], [2.014, 10.248, 5.637], [9.452, 0.16, 6.114], [1.951, 4.713, 3.002], [9.748, 5.601, 2.74], [9.652, 4.361, 7.122], [7.146, 1.624, 5.045], [5.933, 2.891, 0.478], [8.924, 10.279, 1.021], [5.119, 2.602, 6.998], [2.861, 7.725, 3.69], [5.922, 10.483, 0.413], [6.93, 9.448, 5.115], [5.855, 6.892, 4.445], [7.04, 4.067, 8.518], [3.153, 4.178, 10.618], [6.054, 7.724, 7.171], [10.394, 0.263, 8.957]], "Sr": [[10.24, 9.035, 3.574]]}}, "run_times": ["a learned potential's quench at 7 K/ps in LAMMPS, 4 melts to a run, 4 runs (398 to 400 atoms): 3,316 to 4,200 s each on 4 vCPUs (AMD EPYC).", "a learned potential's quench of 6 small cells in LAMMPS (80 atoms): 248 s on 4 vCPUs (AMD EPYC).", "r²SCAN relaxation, 6 runs (80 to 81 atoms): 29 to 106 s each on 16 vCPUs (AMD EPYC, Intel Xeon).", "r²SCAN single point, 6 runs (80 to 81 atoms): 6 to 16 s each on 16 vCPUs (AMD EPYC, Intel Xeon).", "HSE06 single point, 6 runs (80 to 81 atoms): 19 to 41 s each on 16 vCPUs (Intel Xeon)."]}